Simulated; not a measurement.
{"title": "Ordered monolayers of R–OH (R = octyl) on bare Ta(110)", "method": "Plane-wave PAW DFT in VASP 6.6.1, at 0 K with no vibrations. rev-vdW-DF2 relaxed the structures, and r²SCAN+rVV10, optB88-vdW and BEEF-vdW are single points on those. The three vdW-DFs use VASP's recommended PAW datasets at 500 eV, and r²SCAN+rVV10 harder ones at 600 eV. The single points have real-space projectors, a dipole correction and on a metal a finer mesh of k-points than the relaxations. Smearing is Gaussian, of 0.15 eV on a metal and otherwise 0.03, and energies are extrapolated to none. At each density, rigid molecules with extended chains were packed from random starts, the learned potential PET-MAD-S with D3 relaxed and varied the best of those, and DFT relaxed the lowest few. The free molecule is the lowest of up to four conformers, with its chain extended.", "known_errors": "This kind of calculation missed our marks against measured monolayers, each of which was compared at its measured density, or else at the one with the lowest energy per molecule. For 33 layers the change of work function was off by 0.5 to 0.6 eV (69 to 87%, by the functional), mostly too negative, which is about as poor as guessing one value. Only 8 of those were measured from a clean face, and there rev-vdW-DF2 was off by 0.4 eV (56%). The tilts of 22 were off by 23° (109%), mostly too large. The thicknesses of 13 were off by 18%, and the densities of 18 by 19%, both mostly too small. The energies are unchecked. A second, harder search of 55 random layers found a packing over 0.1 eV lower for 3 of them, by up to 0.3 eV (16%). It moved their changes of work function, which depend strongly on the packing, by about 0.14 eV (12%) on average, and by up to 1.6 eV. Finer k-points moved 16 layers' energies by at most 0.02 eV (0.3% on average). The layer is a perfect crystal with at most three molecules in its cell, on a flat face. So small a cell can space the heads unevenly, which overstates a layer's crowding. A real layer has disordered chains, domains and pinholes, and may rebuild the face, as thiolates do on Cu, Ag and Au by binding adatoms. The search started from the stated form of the head, with acidic protons free to move, so another form may be lower. No barrier to forming the layer, or to its falling apart, was calculated. The energies leave out the entropy that a gas loses on binding, and any solvent, so they don't by themselves say which density forms. ", "face": {"name": "bare Ta(110)", "made": "The slab was cut from the bulk crystal, with 4 atomic layers. The lowest 2 are held at the bulk's places. It keeps the lattice constants of r²SCAN+rVV10, and was relaxed again in each layer's own cell."}, "molecule": {"formula": "C₈H₁₈O", "smiles": "OCCCCCCCC", "R": "octyl"}, "equation": "R–OH → RO* + ½ H₂", "notation": "* marks what is on the face, and a negative energy is downhill from the clean face and the gas. A tilt is from the face's normal, and the thickness runs from the clean face's highest atom to each molecule's highest, both other than H, and is averaged over the cell's molecules. The change of work function is that of the vacuum level over the face, against that under the slab.", "layers": [{"molecules_per_nm²": 5.21, "area_per_molecule_Å²": 19.2, "molecules_in_the_cell": 2, "k_points": "5×9", "energy_of_the_equation_per_molecule_eV": {"rev-vdW-DF2": -2.66, "r²SCAN+rVV10": -2.85, "optB88-vdW": -2.97, "BEEF-vdW": -2.21}, "energy_per_area_in_rev-vdW-DF2_eV_per_nm²": -13.9, "change_of_work_function_eV": {"rev-vdW-DF2": -2.62, "r²SCAN+rVV10": -2.81, "optB88-vdW": -2.6, "BEEF-vdW": -2.59}, "work_function_of_the_clean_slab_eV": {"rev-vdW-DF2": 5.0, "r²SCAN+rVV10": 5.0, "optB88-vdW": 4.99, "BEEF-vdW": 5.01}, "tilt_of_each_tail_degrees": [27, 24], "thickness_Å": 10.7, "gauche_bonds_within_the_cell's_tails": 0, "each_molecule's_bonds_to_the_face_Å": ["O–Ta 2.23, O–Ta 2.24, O–Ta 2.24", "O–Ta 2.22, O–Ta 2.22, O–Ta 2.24"], "packings_relaxed_with_the_potential": 80, "DFT's_other_packings_above_it_eV_per_molecule": [0.0, 0.03]}, {"molecules_per_nm²": 4.35, "area_per_molecule_Å²": 23.0, "molecules_in_the_cell": 1, "k_points": "8×10", "energy_of_the_equation_per_molecule_eV": {"rev-vdW-DF2": -2.8, "r²SCAN+rVV10": -2.98, "optB88-vdW": -3.08, "BEEF-vdW": -2.45}, "energy_per_area_in_rev-vdW-DF2_eV_per_nm²": -12.1, "change_of_work_function_eV": {"rev-vdW-DF2": -2.29, "r²SCAN+rVV10": -2.46, "optB88-vdW": -2.27, "BEEF-vdW": -2.25}, "work_function_of_the_clean_slab_eV": {"rev-vdW-DF2": 5.03, "r²SCAN+rVV10": 5.01, "optB88-vdW": 4.99, "BEEF-vdW": 5.01}, "tilt_of_each_tail_degrees": [36], "thickness_Å": 9.7, "gauche_bonds_within_the_cell's_tails": 0, "each_molecule's_bonds_to_the_face_Å": ["O–Ta 2.21, O–Ta 2.22, O–Ta 2.24"], "packings_relaxed_with_the_potential": 55, "DFT's_other_packings_above_it_eV_per_molecule": [0.02, 0.02]}, {"molecules_per_nm²": 3.72, "area_per_molecule_Å²": 26.8, "molecules_in_the_cell": 2, "k_points": "4×8", "energy_of_the_equation_per_molecule_eV": {"rev-vdW-DF2": -2.81, "r²SCAN+rVV10": -3.01, "optB88-vdW": -3.09, "BEEF-vdW": -2.41}, "energy_per_area_in_rev-vdW-DF2_eV_per_nm²": -10.4, "change_of_work_function_eV": {"rev-vdW-DF2": -2.03, "r²SCAN+rVV10": -2.19, "optB88-vdW": -2.02, "BEEF-vdW": -1.99}, "work_function_of_the_clean_slab_eV": {"rev-vdW-DF2": 4.99, "r²SCAN+rVV10": 5.01, "optB88-vdW": 4.99, "BEEF-vdW": 5.01}, "tilt_of_each_tail_degrees": [49, 50], "thickness_Å": 8.6, "gauche_bonds_within_the_cell's_tails": 0, "each_molecule's_bonds_to_the_face_Å": ["O–Ta 2.22, O–Ta 2.24, O–Ta 2.26", "O–Ta 2.20, O–Ta 2.24, O–Ta 2.25"], "packings_relaxed_with_the_potential": 78, "DFT's_other_packings_above_it_eV_per_molecule": [0.0, 0.04]}], "between_the_densities": {"molecules_per_nm²_with_the_lowest_energy_per_molecule": {"rev-vdW-DF2": 3.72, "r²SCAN+rVV10": 3.72, "optB88-vdW": 3.72, "BEEF-vdW": 4.35}, "one_density_is_within_0.05_eV_of_the_lowest_in_every_method": true, "energy_of_each_added_molecule_eV": {"from 3.72 to 4.35 per nm²": {"rev-vdW-DF2": -2.7, "r²SCAN+rVV10": -2.8, "optB88-vdW": -3.0, "BEEF-vdW": -2.7}, "from 4.35 to 5.21 per nm²": {"rev-vdW-DF2": -2.0, "r²SCAN+rVV10": -2.2, "optB88-vdW": -2.4, "BEEF-vdW": -1.0}}, "note": "An added molecule's energy is a small difference between two layers, which magnifies their errors several times."}, "structure_of_one_layer": {"molecules_per_nm²": 4.35, "cell_Å": [[4.754, 2.689, 0.0], [-3.803, 2.689, 0.0], [0.0, 0.0, 36.0]], "atoms_Å": ["Ta 0.95 1.34 1.00 held", "Ta 1.90 2.69 3.33 held", "Ta -1.92 1.36 5.68", "Ta -0.96 2.74 7.95", "Ta 0.00 4.03 1.00 held", "Ta 0.00 0.00 3.33 held", "Ta 0.93 1.35 5.64", "Ta 1.84 2.69 7.93", "Ta -1.90 1.34 1.00 held", "Ta -0.95 2.69 3.33 held", "Ta -0.02 4.05 5.64", "Ta -0.04 0.02 7.90", "O -2.41 1.68 9.28", "C -2.52 1.61 10.73", "C -2.45 2.98 11.37", "C -2.82 2.96 12.85", "C -2.79 4.35 13.48", "C -3.24 4.37 14.94", "C -3.22 5.76 15.57", "C -3.68 5.78 17.03", "C -3.65 7.18 17.64", "H -3.50 1.13 10.94", "H -1.72 0.94 11.09", "H -3.14 3.66 10.82", "H -1.44 3.41 11.22", "H -2.14 2.28 13.41", "H -3.84 2.53 12.97", "H -1.77 4.77 13.39", "H -3.45 5.03 12.89", "H -4.26 3.94 15.02", "H -2.59 3.69 15.53", "H -2.20 6.19 15.50", "H -3.87 6.44 14.97", "H -4.71 5.37 17.09", "H -3.04 5.10 17.62", "H -2.62 7.59 17.63", "H -4.29 7.88 17.08", "H -3.99 7.17 18.69"]}, "run_times": ["rev-vdW-DF2 relaxation of a molecule in VASP, with the learned potential PET-MAD-S choosing the steps, 2 runs (27 atoms): 233 to 370 s each on 32 vCPUs (AMD EPYC).", "single points of a molecule in VASP, in rev-vdW-DF2, optB88-vdW, BEEF-vdW (27 atoms): 374 s on 32 vCPUs (AMD EPYC).", "single points of a molecule in VASP, in r²SCAN+rVV10 (27 atoms): 314 s on 32 vCPUs (Intel Xeon).", "rev-vdW-DF2 relaxation of a molecule in VASP, with the learned potential PET-MAD-S choosing the steps (2 atoms): 160 s on 8 vCPUs (AMD EPYC).", "single points of a molecule in VASP, in rev-vdW-DF2, optB88-vdW, BEEF-vdW (2 atoms): 206 s on 8 vCPUs (AMD EPYC).", "single points of a molecule in VASP, in r²SCAN+rVV10 (2 atoms): 183 s on 8 vCPUs (AMD EPYC).", "search over packings with the learned potential PET-MAD-S and D3, 2 runs (72 to 80 atoms): 339 to 458 s each on 32 vCPUs (AMD EPYC).", "rev-vdW-DF2 relaxation in VASP, with the learned potential PET-MAD-S choosing the steps, 6 runs (72 to 80 atoms): 793 to 2,608 s each on 32 vCPUs (AMD EPYC, Intel Xeon).", "rev-vdW-DF2 relaxation in VASP, with the learned potential PET-MAD-S choosing the steps, 12 runs (12 to 38 atoms): 459 to 4,175 s each on 16 vCPUs (AMD EPYC, Intel Xeon).", "single points in VASP, in rev-vdW-DF2, optB88-vdW, BEEF-vdW, 5 runs (72 to 80 atoms): 1,661 to 3,815 s each on 32 vCPUs (AMD EPYC, Intel Xeon).", "single points in VASP, in rev-vdW-DF2, optB88-vdW, BEEF-vdW, 7 runs (12 to 38 atoms): 1,430 to 4,315 s each on 16 vCPUs (AMD EPYC).", "single points in VASP, in r²SCAN+rVV10, 6 runs (12 to 80 atoms): 1,909 to 5,583 s each on 32 vCPUs (AMD EPYC, Intel Xeon).", "single points in VASP, in rev-vdW-DF2, with spin, 2 runs (72 to 80 atoms): 968 to 1,027 s each on 32 vCPUs (AMD EPYC).", "search over packings with the learned potential PET-MAD-S and D3 (38 atoms): 176 s on 16 vCPUs (AMD EPYC).", "single points in VASP, in rev-vdW-DF2, with spin (38 atoms): 705 s on 16 vCPUs (AMD EPYC)."]}